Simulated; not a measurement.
{"property": "binding of a point defect to a dislocation", "host": "Ru", "host_structure": "hcp", "dislocation": "prismatic ⟨a⟩ edge dislocation", "burgers_vector": "1/3⟨11-20⟩, 2.69 Å long", "line": "[0001]", "glide_plane": "{1-100}", "defect": "V in place of Ru", "series": ["Substitutes for Ru, and its vacancy, at the prismatic ⟨a⟩ edge dislocation in Ru, by defect", "V in place of Ru at the dislocations of Ru, by dislocation", "Substitutional V at the prismatic ⟨a⟩ edge dislocation in hcp elements, by host"], "definition": "The defect's energy in the perfect crystal less that at its best place found at the core, each over the same cell without it, so that a positive value means attraction. The defect is defined by the atoms added and removed, and may take any shape.", "cell": "A periodic cell of 648 atoms, 8.5 Å long along the line, has two straight dislocations of opposite sign. Each lies 21 Å from the nearest other, and the cell was strained to cancel its mean normal stresses across the line, which leaves shear stresses of up to 0.3 GPa. Like dislocations repeat every 37 Å on a glide plane, which makes a split or spread core narrower than a lone one. One dislocation takes the defect.", "method": "Plane-wave PAW DFT in our DFT code, at 0 K, with no vibrations or spin–orbit coupling. Every run has a cutoff of 330 eV (the middle of its fade, and below the program's default for many elements), with our DFT code's larger frozen core for Ru, and Gaussian smearing of 0.25 eV. PBEsol relaxed the structures, at its own lattice. The values in r²SCAN and RPBE are single points on those, scaled to each one's own volume. Each supercell's energy follows our DFT code's search for lower electronic states, magnetic ones included. The reference is a perfect supercell of 256 atoms with the same length along the line. Forces are under 0.02 eV/Å, with the atoms over 11 Å across the line from the defect held, on a 1×1×2 k-mesh that is shifted by a quarter step. Half-shifted meshes of 2×2×7 and 3×3×7 in the two cells, run from the same moments with no new search, change PBEsol's binding by -0.07 eV, which is added to each method's value. They also decide between places within 0.08 eV.", "search": "At the core the learned potential PET-OMat made 47 relaxations, from unlike sites and from random leaps. DFT relaxed 6 structures: the lowest of those and some sites picked for their strain or bonding. The perfect crystal was searched likewise, with 1 in DFT.", "known_errors": "This kind of calculation narrowly missed its check against measurements. r²SCAN gave 9 of 13 bindings within a factor of 1.5 (median error 18%), while H in Al, N in Fe, O in Ta and Ag in Al were 36 to 70% too weak. Differences between like cases had 13 of 16 signs right, but a median error of 53%, where 50% was allowed. That covers only the hosts Al, Fe, Ni, Cu, Ag, Ta and W. In a test with embedded-atom potentials, this cell bound a vacancy 27% more strongly in Mg and 57% more strongly in Zr than a cell over twice as wide. In 5 DFT repeats, a line at least half as long again changed the binding by 0.015 eV (3%) on average. In 11 random cases, a search twice as wide and from another seed changed none by over 0.03 eV (3%). On nine bindings in Al, Cu, Mo and W, eight of them in smaller cells, r²SCAN in VASP differed by 0.012 eV (2%) on average, and by at most 0.035 eV (9%). On 27 in Al, Nb and Ta it differed by 0.029 eV (4%) on average, and most for Fe, whose moments differed too: by 0.12 eV (14%) in Ta, and by 0.23 eV in Nb, where our DFT code found no binding. In 58 tests of r²SCAN, PBEsol and RPBE on small cells, these settings gave forces within 0.5% of those at 600 eV with the default cores.", "binding_energy_eV": {"PBEsol": 0.54, "r²SCAN": 0.54, "RPBE": 0.47}, "agreement": "All find attraction. They span 0.07 eV, or 14% of their mean size.", "by_place": {"about": "PBEsol's binding at each unlike place that it relaxed, on the relaxations' mesh, plus the finer meshes' change of the best place's binding. So the other rows can be 0.1 eV off.", "columns": ["x from the core's middle (Å)", "y", "the clean site's volume (% over the crystal's)", "nearest atoms", "binding (eV)"], "rows": [[0.4, -0.4, 3.6, "11 Ru at 2.35–2.90 Å", 0.54], [-2.0, -0.4, 0.1, "11 Ru at 2.37–2.89 Å", 0.5], [0.6, 2.1, 11.1, "9 Ru at 2.34–2.88 Å", 0.44], [-1.0, 1.3, 21.2, "12 Ru at 2.55–3.16 Å", 0.3], [0.5, -3.6, -5.0, "12 Ru at 2.56–2.65 Å", 0.13], [16.1, 0.2, 0.0, "12 Ru at 2.62–2.69 Å", 0.02, "between the dislocations"]]}, "structures_in_PBEsol": {"about": "Of the main states. Atoms are given in Å from the guest, with z along the line, and at the core y normal to {1-100}. The crystal's nearest neighbours are 2.66 Å apart. A Löwdin charge depends on its basis, and suits only a comparison of the two places.", "clean_core": {"atoms_unlike_the_crystal's_by_common_neighbour_analysis_in_4.25_ang_of_line": {"bcc": 1, "other": 9}}, "at_the_core": {"ang_from_the_core's_middle": 0.5, "side": "the extra half-plane's (compressed)", "clean_site's_Voronoi_volume_percent_over_the_crystal's": 3.6, "nearest_atoms": "11 Ru at 2.35–2.90 Å", "ang_off_its_site": 0.04, "host_atoms_that_moved_over_0.3_bonds": 0, "Lowdin_charge_e": 0.34, "moment_added_to_the_cell_muB": 0.0, "atoms": ["V 0.00 0.00 0.00", "Ru -2.35 -0.10 0.00", "Ru 0.34 2.34 0.00", "Ru 2.42 -0.04 0.00", "Ru -1.21 -0.99 -2.16", "Ru -1.21 -0.99 2.17", "Ru 1.28 -0.97 -2.14", "Ru 1.28 -0.97 2.15", "Ru -1.21 -2.51 0.00", "Ru 1.31 -2.47 0.00", "Ru -1.41 1.58 -1.98", "Ru -1.41 1.58 1.98", "Ru 1.88 1.54 -2.13", "Ru 1.88 1.54 2.14", "Ru -3.04 2.35 0.00", "Ru 0.06 -3.29 -2.12", "Ru 0.06 -3.29 2.12"]}, "in_the_perfect_crystal": {"nearest_atoms": "12 Ru at 2.62–2.69 Å", "ang_off_its_site": 0.0, "host_atoms_that_moved_over_0.3_bonds": 0, "Lowdin_charge_e": 0.35, "moment_added_to_the_cell_muB": 0.0, "atoms": ["V 0.00 0.00 0.00", "Ru -1.33 -0.77 -2.12", "Ru -1.33 -0.77 2.12", "Ru 0.01 1.55 2.12", "Ru 0.01 1.55 -2.12", "Ru 1.35 -0.77 -2.12", "Ru 1.35 -0.77 2.12", "Ru -1.35 2.32 0.00", "Ru 1.34 -2.33 0.00", "Ru -2.69 0.01 0.00", "Ru -1.34 -2.33 0.00", "Ru 2.69 0.01 0.00", "Ru 1.35 2.32 0.00", "Ru -2.68 1.55 -2.12", "Ru 0.01 -3.10 -2.12", "Ru 0.01 -3.10 2.12", "Ru -2.68 1.55 2.12", "Ru 2.69 1.56 -2.12", "Ru 2.69 1.56 2.12"]}}, "run_times": ["PBEsol relaxation of the host alone in the dipole's cell, with a search for lower electronic states, in our DFT code (648 atoms): 195 s on one H200.", "a search of a defect's sites and shapes, with the learned potential PET-OMat, 2 runs (256 to 648 atoms): 65 to 100 s each on 16 vCPUs (AMD EPYC).", "PBEsol relaxation of the defect in the dipole's cell, with a search for lower electronic states, in our DFT code, 6 runs (648 atoms): 155 to 176 s each on one H200.", "PBEsol single point of the host alone in the dipole's cell, on a finer mesh, in our DFT code (648 atoms): 81 s on one H200.", "PBEsol single point of the defect in the dipole's cell, on a finer mesh, in our DFT code, 2 runs (648 atoms): 87 to 97 s each on one H200.", "r²SCAN single point of the defect in the dipole's cell, with a search for lower electronic states, in our DFT code (648 atoms): 292 s on one H200.", "r²SCAN single point of the host alone in the dipole's cell, with a search for lower electronic states, in our DFT code (648 atoms): 259 s on one H200.", "RPBE single point of the defect in the dipole's cell, with a search for lower electronic states, in our DFT code (648 atoms): 140 s on one H200.", "RPBE single point of the host alone in the dipole's cell, with a search for lower electronic states, in our DFT code (648 atoms): 136 s on one H200.", "PBEsol relaxation of the host alone in the perfect supercell, with a search for lower electronic states, in our DFT code (256 atoms): 602 s on 16 vCPUs (AMD EPYC).", "PBEsol relaxation of the defect in the perfect supercell, with a search for lower electronic states, in our DFT code (256 atoms): 1,499 s on 16 vCPUs (Intel Xeon).", "PBEsol single point of the host alone in the perfect supercell, on a finer mesh, in our DFT code (256 atoms): 25 s on one H200.", "PBEsol single point of the defect in the perfect supercell, on a finer mesh, in our DFT code (256 atoms): 29 s on one H200.", "r²SCAN single point of the defect in the perfect supercell, with a search for lower electronic states, in our DFT code (256 atoms): 1,688 s on 16 vCPUs (AMD EPYC).", "r²SCAN single point of the host alone in the perfect supercell, with a search for lower electronic states, in our DFT code (256 atoms): 907 s on 16 vCPUs (AMD EPYC).", "RPBE single point of the defect in the perfect supercell, with a search for lower electronic states, in our DFT code (256 atoms): 1,228 s on 16 vCPUs (AMD EPYC).", "RPBE single point of the host alone in the perfect supercell, with a search for lower electronic states, in our DFT code (256 atoms): 582 s on 16 vCPUs (AMD EPYC)."]}